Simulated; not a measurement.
{"formula": "BaTiGe2O7", "space_group": "C2", "property": "effective masses", "method": {"name": "r²SCAN without spin–orbit coupling or phonons, as the bare bands' conductivity masses, averaged over each edge's carriers at 300 K", "program": "The DFT code and BoltzTraP2 26.3.1"}, "notes": ["A carrier's mass is the harmonic mean over directions.", "The distance to the next band is the least at one k-point, among the states within 0.1 eV of the edge.", "Coordinates of k are in the reciprocal axes of the conventional cell.", "The remaining notes are on the crystal's structure and ground state.", "In a wide-gap oxide of Ti, V, Nb, Ta, Mo or W, the gap in r²SCAN is typically 0 to 15% below the measured edge of absorption, by our tests."], "caution": "Some of these results are doubtful; see the notes after them.", "values": {"electron_mass_mₑ": 8.3, "electron_masses_by_direction_mₑ": {"at 6° from [101]": 3.9, "at 17° from [10−1]": 13, "along b": 32}, "electron_density_of_states_mass_mₑ": 13, "effective_density_of_conduction_states_at_300_K_per_cm3": 1.2e+21, "conduction_bottom_at": "Γ", "distance_to_the_next_conduction_band_eV": 0.31, "hole_mass_mₑ": 2.4, "hole_masses_by_direction_mₑ": {"at 13° from [101]": 1.4, "along b": 2.3, "at 10° from [10−1]": 12}, "hole_density_of_states_mass_mₑ": 3.4, "effective_density_of_valence_states_at_300_K_per_cm3": 1.6e+20, "valence_top_at": "zone-boundary point k = (0, 1, 0.5)", "distance_to_the_next_valence_band_eV": 0.12}, "structure": {"cell": {"a": 7.192, "b": 8.562, "c": 4.822, "beta": 97.46}, "sites": [["Ba", "2a", 0, 0, 0], ["Ti", "2a", 0, 0.5739, 0], ["Ge", "4c", 0.2195, 0.2576, 0.4371], ["O", "2b", 0, 0.1707, 0.5], ["O", "4c", 0.1369, 0.7589, 0.2498], ["O", "4c", 0.1584, 0.4238, 0.228], ["O", "4c", 0.189, 0.614, 0.7707]], "relaxed_in": "r²SCAN", "starting_structure": "a guess, made by putting other elements into a known structure and scaling its cell"}, "ground_state": {"method": "r²SCAN", "program": "dft", "energy_above_hull_meV_per_atom": 111, "magnetic_order": "none"}, "notes_on_the_results": {"notes": ["HSE06 puts the conduction bottom at zone-boundary point k = (0, 1, 0), so the electrons' masses may differ from these."], "on_the_method": {"known_error": "We have no test on bands as narrow as its electrons', whose masses depend strongly on the functional, and whose real carriers often hop as small polarons, while in our tests the holes' masses of nine semiconductors were 13% off HSE06's."}}, "run_times": {"this_property": ["r²SCAN single point with band energies, 2 runs (11 atoms, 64 k-points): 30 s (bands at 98 k-points) and 36 s (bands at 113 k-points) on 4 vCPUs (AMD EPYC).", "r²SCAN single point with band energies, 3 runs (11 atoms, 64 k-points): from 22 s to 25 s (both of those: bands at 320 k-points) on 16 vCPUs (AMD EPYC), summing to 70 s.", "BoltzTraP2, band interpolation and Boltzmann transport (11 atoms, 6 bands, 474 irreducible k-points): 11 s on 4 vCPUs (Intel Xeon).", "Together these used 24 vCPU-minutes."]}}